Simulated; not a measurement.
{"step": "CH2NH* → CH2N* + H*", "face": "Al₃Ti(110)", "method": "r²SCAN+rVV10 single points in two plane-wave PAW programs, our DFT code and VASP 6.6.1 (at 600 eV, mostly on its GW or hard potentials, with real-space projectors and from a rough start in RPBE), on a saddle and the minima on its two sides, as rev-vdW-DF2 made them from a learned potential's path. They share the slab of 84 atoms, the k-mesh and the smearing. Both values are without spin, so that they can be compared. rev-vdW-DF2 found no moment at the saddle, though r²SCAN may have a lower, magnetic state. The minima needn't be the lowest states of the reactants and products, and a star marks what is adsorbed. This tests the programs, and says nothing of the functional's own error.", "bonded": {"before": "C to 1 Al; N to 1 Al and 1 Ti", "top": "C to 1 Al; N to 2 Al and 1 Ti; H to 1 Ti", "after": "C to 1 Al; N to 2 Al and 1 Ti; H to 2 Al and 1 Ti"}, "top_above_the_minimum_before_it_eV": {"our DFT code": 0.807, "VASP": 0.796, "difference": "0.011 eV, 1.4% of their mean size"}, "top_above_the_minimum_after_it_eV": {"our DFT code": 0.675, "VASP": 0.679, "difference": "0.004 eV, 0.6% of their mean size"}, "run_times": ["r²SCAN+rVV10 single point on a slab in our DFT code, with a search for lower electronic states, 3 runs (89 atoms): 112 to 142 s each on 16 vCPUs (AMD EPYC)."]}